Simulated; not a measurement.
{"formula": "CaLa3Co8P8", "space_group": "P4/mmm", "property": "magnetocrystalline anisotropy and orbital moments", "method": {"name": "r²SCAN with spin–orbit coupling, in the projected form, by second variation, summed by tetrahedra, without the spins' canting", "program": "dft", "known_error": "On 20 ferromagnetic metals in our tests, given their measured structures and orders, it had the measured easy direction for 16 and the anisotropy constant within a factor of two for 10, but another order can reverse its sign. r²SCAN has no unique form for spins that can tilt. On 60 random magnets with small cells, in the DFT code but with smearing, older PAW data and coarser k-meshes, the spin–orbit part in its multicollinear form, which we trust less, differed from the projected form's by a median of 21%, and had the other sign for 6."}, "notes": ["The anisotropy is for 0 K, and includes the dipolar energy. We haven't tested the orbital moments against measurements.", "The remaining notes are on the crystal's structure and ground state.", "r²SCAN can give a metal moments that are too large, or that the real one lacks, and can choose the wrong order."], "caution": "The crystal's structure or ground state is in some doubt; see the notes after the results.", "structure": {"cell": {"a": 3.818, "c": 21.24}, "sites": [["Ca", "1a", 0, 0, 0], ["La", "1b", 0, 0, 0.5], ["La", "2h", 0.5, 0.5, 0.2427], ["Co", "4i", 0, 0.5, 0.113], ["Co", "4i", 0, 0.5, 0.3711], ["P", "2g", 0, 0, 0.1649], ["P", "2g", 0, 0, 0.3192], ["P", "2h", 0.5, 0.5, 0.0611], ["P", "2h", 0.5, 0.5, 0.4228]], "relaxed_in": "r²SCAN", "starting_structure": "a guess, made by putting other elements into another crystal's structure, and relaxing or resizing it with learned potentials"}, "values": {"anisotropy_constant_MJ_per_m3": -0.66, "anisotropy_energy_meV_per_magnetic_atom": -0.16, "easy_plane_at_right_angles_to": "c", "direction_is_clear_of_the_k_point_error": true, "spin_magnetisation_T": 0.11, "orbital_moments_μB": {"spins along c": {"La2": -0.003, "Co1": 0.02, "Co2": 0.016, "P2": 0.003}, "spins along a": {"La2": 0.001, "Co1": 0.013, "Co2": 0.017, "P2": 0.002}}}, "ground_state": {"method": "r²SCAN", "program": "dft", "energy_above_hull_meV_per_atom": 0, "magnetic_order": "ferrimagnetic", "kind_of_order_is_decided_in_this_method": false}, "notes_on_the_results": {"notes": ["In the calculated order, spins are parallel out to 5.40 Å, and opposed in all of the Co2–Co2 pairs at 5.48 Å and in half of the Co1–Co2 pairs at 5.48 Å. An element's sites are numbered as they come in the structure. The real crystal's pattern can be another.", "Spin–orbit coupling is added to the collinear state by second variation. In r²SCAN the spin moments within atomic spheres are La2 0.03, Co1 0.71, Co2 ±0.73 μB.", "The spins lie in the plane at right angles to c. Along c they cost 0.159 meV per magnetic atom more, so K = −0.66 MJ/m³, to within about 0.01 from the k-points and how they are summed.", "In meV per magnetic atom, the energy along a less that along c is made of −0.146 from spin–orbit coupling in second variation with smearing, −0.005 from removing the smearing and −0.007 from the dipolar fields between the atoms (without a sample's shape). Half the change in each element's spin–orbit energy is Ca −0.001, La −0.039, Co −0.110, P +0.007. That splits what two elements cause together equally between them, and would add up to the first part if second order were exact.", "Orbital moments are means over a site's atoms, projected on orthogonalised (Löwdin) atomic orbitals, in second variation, and positive where parallel to the atom's spin.", "The anisotropy field 2|K|/M would be 15.3 T, but no field, magnetic hardness or energy product is given as a value where μ₀M is under 0.2 T.", "The dipolar part is summed over the spin density of the run without spin–orbit coupling. It leaves out each atom's field on itself, taking an atom to be all the points that lie nearest to it.", "In its projected form, r²SCAN sees the spin density only along the direction that is being tested, so a tilt of the spins away from that direction has no exchange field. Symmetry lets the spins cant when they lie along some of these directions. The projected form leaves out the energy of that canting, which can exceed the whole anisotropy, and reverse its sign.", "The finest k-mesh has 1,296 points. The directions' energies are summed on it by tetrahedra, which have no smearing but converge more slowly with the k-mesh. The density, the spin and orbital moments and the elements' shares have a Gaussian smearing of 0.1 eV. The PAW data and the cutoff, of 561 eV, are the defaults of the DFT code.", "The remaining notes are on the crystal's structure and ground state.", "The magnetic order is undecided, since the lowest states are too close to rank with confidence."]}, "run_times": {"this_property": ["r²SCAN single point (20 atoms, 162 k-points, spin-polarised): 2.3 min on 8 vCPUs (Intel Xeon).", "NumPy and SciPy, dipolar sum over the spin density: 16 s on 8 vCPUs (Intel Xeon).", "r²SCAN single point with force-theorem magnetic anisotropy, continued from the converged state, 2 runs (20 atoms, 162 k-points, spin-polarised): 2.9 min and 12 min (1,296-point k-mesh for the non-self-consistent bands) on 8 vCPUs (Intel Xeon).", "Together these used 2.4 vCPU-hours."]}}